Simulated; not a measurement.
{"series": "incorporation of an adatom, as the dopant changes (crystal: Si; face: (001)-2×1; cover: none)", "what_changes": "the dopant", "about": "These values are gathered from the members' own records, and the series may have further members that aren't given here. A pair of members is compared in the methods that have both. The methods disagree on it if two put it in opposite orders, each by more than any stated margin, and it's otherwise too close to tell if one is within that margin. Signs are counted likewise. A percentage is null where the mean size is within the margin. Agreement between methods doesn't show that they're right.", "quantities": [{"quantity": "the incorporation energy, in eV", "methods_and_checks": ["Plane-wave PAW DFT on slabs in the DFT code, with no zero-point terms. A learned potential proposed the structures, r²SCAN+rVV10 converged them, and any other method is a single point on those. This sort of energy hasn't been checked against measurements. RPBE has no dispersion term, so can put a state that dispersion binds, as it does a large adsorbed molecule, far too high. The methods' agreement is therefore also counted without it."], "members": [{"member": "Al", "r²SCAN+rVV10": -0.1, "HSE06-D3(BJ)": -0.12, "rev-vdW-DF2": 0.01, "RPBE": 0.01}, {"member": "As", "r²SCAN+rVV10": -0.4, "HSE06-D3(BJ)": -0.37, "rev-vdW-DF2": -0.35, "RPBE": -0.32}, {"member": "Bi", "r²SCAN+rVV10": -0.15, "HSE06-D3(BJ)": -0.19, "rev-vdW-DF2": -0.17, "RPBE": 0.03}, {"member": "C", "r²SCAN+rVV10": -0.66, "HSE06-D3(BJ)": -0.66, "rev-vdW-DF2": -0.64, "RPBE": -0.63}, {"member": "Ga", "r²SCAN+rVV10": 0.05, "HSE06-D3(BJ)": 0.11, "rev-vdW-DF2": 0.25, "RPBE": 0.3}, {"member": "Ge", "r²SCAN+rVV10": 0.02, "HSE06-D3(BJ)": 0.05, "rev-vdW-DF2": 0.05, "RPBE": 0.06}, {"member": "In", "note": "Its own record lists a doubt.", "r²SCAN+rVV10": 0.5, "HSE06-D3(BJ)": 0.59}, {"member": "N", "note": "The program warned of one of its states in HSE06-D3(BJ).", "r²SCAN+rVV10": -0.4, "HSE06-D3(BJ)": -0.34, "rev-vdW-DF2": -0.34, "RPBE": -0.38}, {"member": "P", "r²SCAN+rVV10": -0.4, "HSE06-D3(BJ)": -0.37, "rev-vdW-DF2": -0.36, "RPBE": -0.34}, {"member": "Pb", "r²SCAN+rVV10": 0.3, "HSE06-D3(BJ)": 0.33, "rev-vdW-DF2": 0.31, "RPBE": 0.35}, {"member": "S", "r²SCAN+rVV10": 0.56, "HSE06-D3(BJ)": 0.63, "rev-vdW-DF2": 0.42, "RPBE": 0.54}, {"member": "Sb", "r²SCAN+rVV10": -0.3, "HSE06-D3(BJ)": -0.34, "rev-vdW-DF2": -0.28, "RPBE": -0.1}, {"member": "Sn", "r²SCAN+rVV10": 0.19, "HSE06-D3(BJ)": 0.22, "rev-vdW-DF2": 0.22, "RPBE": 0.24}, {"member": "Te", "r²SCAN+rVV10": 0.42, "HSE06-D3(BJ)": 0.4, "rev-vdW-DF2": 0.32, "RPBE": 0.48}]}]}